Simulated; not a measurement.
{"property": "nucleation of a metal on a surface: a small cluster, flat against heaped", "metal": "Sn", "atoms": 2, "substrate": "θ-TaN(0001), with a full layer of NH in the places of the next N", "series": ["Sn clusters on θ-TaN(0001), with a full layer of NH in the places of the next N, by the number of atoms", "Clusters of 2 atoms on θ-TaN(0001), with a full layer of NH in the places of the next N, by the metal", "Clusters of 2 Sn atoms, by the substrate"], "slab": "The slab was cut from the bulk crystal, with 7 atomic layers, and Ta outermost on both sides before its top was covered. The lowest 3 are held at the bulk's places. Its cell has 108 atoms. θ-TaN has the structure of WC, and isn't the usual hexagonal phase, ε. Barrier films are mostly cubic or amorphous. The full, ordered layer is an idealised ending.", "method": "Plane-wave PAW DFT, with a dipole correction, a 3×3 k-mesh and 0.15 eV of Gaussian smearing, from which the energies are extrapolated to none. PBEsol (cutoff 510 eV) chose the structures. r²SCAN+rVV10 (510 eV) and RPBE (510 eV) relaxed those again wherever they give a value, with no wider search. All are on r²SCAN+rVV10's lattice. In the DFT code each final energy had a search for lower electronic states with collinear spins, which doesn't try every magnetic order. There is no spin–orbit, zero-point or thermal term, and no vibrations were calculated. The free atom is in each method's lowest state, which needn't be the real atom's.", "search": "The learned potentials PET-MAD-S v1.6.0 and PET-OMat-S v1.0.0 (with D3) and a third one relaxed 406 random, grown and altered starts, some of them as deep as the lone adatom, and any that split or came within 4.3 Å of its periodic image was dropped. PBEsol at 450 eV on a 2×2 k-mesh shifted off Γ began to relax 16 of their low structures, and went on with 7, of which 3 had the full settings. A potential also chose some of the relaxations' steps, but every structure here ends on DFT's own forces (at most 0.06 eV/Å, or 0.08 in the other relaxed methods).", "definitions": "A cluster is heaped if an atom sits on top of others, or stands over 1.2 Å above one and clearly further from the slab, so an upright one counts. Any other is called flat, and can be tilted, puckered or even three-dimensional. Either may be a saddle. One under which a bond of the slab has parted counts apart, as reacted. Reactions, alloying and defects weren't searched for. But for their difference, the energies are of the lower of flat and heaped, and a positive binding is a gain.", "known_errors": "This method missed our own marks against measurements. In r²SCAN+rVV10, dimers' binding on metals had a median error of 47% (0.09 eV; always guessing the measured median gives 34%), too strong in 6 of 14, with the right sign in 10 of 11 changes over 0.1 eV. Lone atoms' binding, nearly all on metals, had a median error of 26% (0.53 eV; always guessing the measured median gives 15%), too strong in 21 of 26, with the right sign in 48 of 62 changes over 0.1 eV. Whether the flat cluster of six is the lower gave the observed wetting in 50 of 59 pairs, and wrongly said 'wets' in 9 and 'does not wet' in 0, while guessing that metals alone are wetted gets 50. No nitride, silica or passivated face was among these. A search of twice the effort from another seed, on 25 random pairs of this sort, ended over 0.1 eV lower for 8 of 129 structures and as much higher for 1 (by at most 1.2 eV, or 11% of that one's binding against free atoms). It found 6 forms that the first hadn't, and missed 3. With a denser mesh (and a metal one layer thicker) or a wider sheet, the binding per atom of 12 clusters of four against free atoms moved by at most 0.09 eV (2%). Heaped less flat moved by at most 0.11 eV (10% of its mean size), but for one case whose new search missed the lowest heap, by 2.0 eV.", "doubts": ["Some of these results are doubtful; see the notes after them."], "energies_eV": {"heaped less flat, for the whole cluster (positive if flat is lower)": {"PBEsol": 0.66, "r²SCAN+rVV10": 0.5, "RPBE": 0.05}, "binding per atom, against lone adatoms": {"PBEsol": -0.43, "r²SCAN+rVV10": -0.51, "RPBE": -0.42}, "binding of the last atom, against a lone adatom": {"PBEsol": -0.85, "r²SCAN+rVV10": -1.01, "RPBE": -0.84}, "binding per atom, against free atoms": {"PBEsol": 2.39, "r²SCAN+rVV10": 2.33, "RPBE": 1.4}}, "agreement_on_the_sign": {"heaped less flat, for the whole cluster (positive if flat is lower)": "too close to tell, as a value is within 0.05 eV of zero", "binding per atom, against lone adatoms": "all 3 methods agree"}, "structures_in_PBEsol": {"surface_cell_ang": [[10.15, 0.0], [-5.07, 8.79]], "flat": {"shape": "a line", "raised_atoms": 0, "distances_between_neighbours_ang": [3.18], "each_atom's_nearest_in_the_slab_ang": ["N 2.17, N 2.22, H 2.48", "N 2.22, N 2.23, H 2.50, H 2.55"], "heights_over_the_clean_slab's_highest_atom_but_H_ang": [1.8, 1.81], "largest_move_of_a_slab_atom_but_H_ang": 0.19, "bader_charge_e": 1.41, "atoms'_Hirshfeld_moments_muB": [0.0, 0.0], "moment_of_the_cell_muB": 0.0, "work_function_eV": 3.02, "binding_within_the_cluster_lifted_off_and_frozen_eV": 2.42, "binding_of_that_frozen_cluster_to_the_slab_eV": 2.36, "distance_to_its_periodic_image_ang": 7.4, "atoms_from_its_middle_ang": ["Sn -0.14 1.58 -0.01", "Sn 0.14 -1.58 0.01"], "nearest_slab_atoms_ang": ["N -1.35 0.91 -1.68", "N 1.22 -0.64 -1.68", "N 1.17 2.30 -1.65", "N -1.30 -2.01 -1.64", "H -1.99 0.34 -1.09", "H 2.07 -0.43 -1.09", "H 2.00 2.49 -1.05", "H -1.94 -2.61 -1.06", "H 1.34 -3.76 -0.78", "H -1.36 3.87 -0.78", "N 1.27 -3.61 -1.79", "N -1.31 3.78 -1.80", "Ta 0.39 -2.12 -3.01", "Ta 0.39 0.81 -3.02"]}, "heaped": {"shape": "a line", "raised_atoms": 1, "distances_between_neighbours_ang": [2.81], "each_atom's_nearest_in_the_slab_ang": ["N 2.15, N 2.15, N 2.15", "H 4.24"], "heights_over_the_clean_slab's_highest_atom_but_H_ang": [1.53, 4.34], "largest_move_of_a_slab_atom_but_H_ang": 0.15, "bader_charge_e": 0.98, "atoms'_Hirshfeld_moments_muB": [0.3, 1.6], "moment_of_the_cell_muB": 2.0, "work_function_eV": 3.57, "binding_within_the_cluster_lifted_off_and_frozen_eV": 2.85, "binding_of_that_frozen_cluster_to_the_slab_eV": 1.28, "distance_to_its_periodic_image_ang": 10.1, "atoms_from_its_middle_ang": ["Sn -0.04 -0.01 -1.40", "Sn 0.04 0.01 1.40"], "nearest_slab_atoms_ang": ["N -0.87 1.42 -2.79", "N -0.87 -1.44 -2.79", "N 1.61 -0.01 -2.79", "H 2.40 -0.01 -2.12", "H -1.27 2.11 -2.12", "H -1.27 -2.13 -2.12", "Ta 0.81 1.47 -4.15", "Ta 0.81 -1.49 -4.15", "Ta -1.76 -0.01 -4.15"]}}, "lone_adatom": {"binding_against_the_free_atom_eV": {"PBEsol": 2.82, "r²SCAN+rVV10": 2.84, "RPBE": 1.82}, "in_PBEsol": {"each_atom's_nearest_in_the_slab_ang": ["N 2.17, N 2.17, N 2.17"], "heights_over_the_clean_slab's_highest_atom_but_H_ang": [1.54], "largest_move_of_a_slab_atom_but_H_ang": 0.15, "bader_charge_e": 1.1, "atoms'_Hirshfeld_moments_muB": [0.0], "moment_of_the_cell_muB": 0.0, "work_function_eV": 2.73}}, "free_atom's_unpaired_electrons": {"PBEsol": 2.0, "r²SCAN+rVV10": 2.0, "RPBE": 2.0}, "clean_slab_in_PBEsol": {"work_function_eV": 2.85}, "notes_on_the_results": {"doubts": ["The program questioned the state or energy of the flat cluster in r²SCAN+rVV10 (unconfirmed_state), the free atom in PBEsol (fractionally_occupied_shell) and the clean slab in r²SCAN+rVV10 (lower_energy_magnetic_state).", "The clean slab is magnetic in r²SCAN+rVV10, which may be an artefact, and the energies there include whatever of that magnetism the metal quenches."]}, "run_times": ["relaxations with a learned potential, and not DFT, 5 runs (109 to 110 atoms): 1 to 22 s each on one shared H100.", "search for a cluster's structures on the learned potential PET-MAD-S v1.6.0, 2 runs (109 to 110 atoms): 396 to 560 s each on 8 vCPUs (AMD EPYC).", "search for a cluster's structures on the learned potential PET-OMat-S v1.0.0, 2 runs (109 to 110 atoms): 287 to 669 s each on 8 vCPUs (AMD EPYC).", "PBEsol points of a first look at a cluster, in the DFT code, 3 runs (109 to 110 atoms): 111 to 246 s each on 8 vCPUs (AMD EPYC 9755, Intel Xeon).", "PBEsol points of a first look at a cluster (first steps chosen on PET-MAD-S v1.6.0, corrected to them), in the DFT code, 9 runs (109 to 110 atoms): 93 to 461 s each on 8 vCPUs (AMD EPYC 9755, Intel Xeon).", "PBEsol points of a first look at a cluster (first steps chosen on PET-OMat-S v1.0.0, corrected to them), in the DFT code, 12 runs (109 to 110 atoms): 120 to 526 s each on 8 vCPUs (AMD EPYC, AMD EPYC 9755, Intel Xeon).", "PBEsol points that relax a cluster (first steps chosen on PET-OMat-S v1.0.0, corrected to them), in the DFT code, 3 runs (109 to 110 atoms): 115 to 552 s each on 8 vCPUs (AMD EPYC, Intel Xeon).", "PBEsol points that relax a cluster, with the search for lower states (first steps chosen on PET-MAD-S v1.6.0, corrected to them), in the DFT code, 5 runs (109 to 110 atoms): 418 to 1,190 s each on 32 vCPUs (AMD EPYC, AMD EPYC 9755, Intel Xeon).", "search for a cluster's structures at the lone adatom's depth, on the learned potential PET-MAD-S v1.6.0 (110 atoms): 118 s on 16 vCPUs (AMD EPYC).", "search for a cluster's structures at the lone adatom's depth, on the learned potential PET-OMat-S v1.0.0 (110 atoms): 63 s on 16 vCPUs (AMD EPYC).", "r²SCAN+rVV10 points that relax a cluster, with the search for lower states (first steps chosen on PET-MAD-S v1.6.0, corrected to them), in the DFT code, 4 runs (109 to 110 atoms): 2,391 to 3,207 s each on 32 vCPUs (AMD EPYC, Intel Xeon).", "RPBE points that relax a cluster, with the search for lower states (first steps chosen on PET-MAD-S v1.6.0, corrected to them), in the DFT code, 4 runs (109 to 110 atoms): 447 to 980 s each on 32 vCPUs (AMD EPYC, AMD EPYC 9755).", "PBEsol single points of a cluster lifted off its slab, with the search for lower states, in the DFT code, 2 runs (2 atoms): 33 to 49 s each on 8 vCPUs (Intel Xeon).", "r²SCAN+rVV10 relaxation of a clean slab (108 atoms): 5,467 s on 16 vCPUs (AMD EPYC).", "PBEsol relaxation of a clean slab, 2 runs (108 atoms): 94 to 536 s each on 16 vCPUs (AMD EPYC).", "test of whether clusters break a slab's bonds, on the learned potential PET-MAD-S v1.6.0 (112 atoms): 192 s on 4 vCPUs (AMD EPYC).", "test of whether clusters break a slab's bonds, on the learned potential PET-OMat-S v1.0.0 (112 atoms): 158 s on 4 vCPUs (AMD EPYC).", "drawing of a cluster's random starts, 8 runs (109 to 112 atoms): 3 to 7 s each on 4 vCPUs (AMD EPYC, Intel Xeon).", "RPBE relaxation of a clean slab, 2 runs (108 atoms): 120 to 1,288 s each on 16 vCPUs (AMD EPYC).", "PBEsol points of a first look at a cluster, in the DFT code, 2 runs (109 atoms): 161 to 250 s each on 16 vCPUs (Intel Xeon).", "PBEsol points of a first look at a cluster (first steps chosen on PET-MAD-S v1.6.0, corrected to them), in the DFT code (109 atoms): 513 s on 16 vCPUs (Intel Xeon).", "PBEsol points of a first look at a cluster (first steps chosen on PET-OMat-S v1.0.0, corrected to them), in the DFT code, 5 runs (109 atoms): 135 to 660 s each on 16 vCPUs (AMD EPYC, Intel Xeon).", "PBEsol single point of a clean slab, with the search for lower states, in the DFT code (108 atoms): 505 s on 16 vCPUs (AMD EPYC).", "PBEsol states of a free atom in the DFT code (1 atoms): 78 s on 8 vCPUs (AMD EPYC).", "r²SCAN+rVV10 single point of a clean slab, with the search for lower states, in the DFT code (108 atoms): 3,111 s on 16 vCPUs (AMD EPYC).", "r²SCAN+rVV10 states of a free atom in the DFT code (1 atoms): 259 s on 8 vCPUs (AMD EPYC).", "RPBE single point of a clean slab, with the search for lower states, in the DFT code (108 atoms): 939 s on 16 vCPUs (AMD EPYC).", "RPBE states of a free atom in the DFT code (1 atoms): 86 s on 8 vCPUs (AMD EPYC)."]}